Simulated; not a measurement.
{"material": "Fm-3m Cs₂TeBr₆(100) on P-4m2 AlGaAs₂(001) [zincblende (100)]", "family": "junctions of semiconductors and insulators", "design": {"substrate": "AlGaAs2", "film": "Cs2TeBr6", "fit": 1}, "method": "One abrupt interface between two stoichiometric slabs in vacuum, at 0 K, with the film strained to the substrate. Indices are on the axes of each space group's standard setting. Each crystal was relaxed beforehand in r²SCAN+rVV10 in VASP. The learned potential PET-MAD ranked its faces and endings, and with D3 chose the arrangement, and but for magnetic metals and some other magnets set the film's thinning and inner displacements and each slab's far face, which DFT holds as they are. r²SCAN+rVV10 in our DFT code (PAW, 480 eV, dipole correction) relaxed up to 6 Å on each side of the interface, and the same atoms of each slab alone, for up to three pairs of endings. The values are those of the pair with the highest work of separation less the cost of its two cuts, which is the potential's less what the bare slabs gain in DFT. Band edges are those of the unstrained bulk crystals in HSE06, plus any spin–orbit shift from r²SCAN in VASP, lined up by the atoms' potentials in each slab's middle, and followed to the interface along any field there.", "check_against_measurements": {"summary": "The valence offsets were compared with published measurements on 103 pairs, whatever face was measured, and the conduction offsets on 40, many of them derived from measured gaps. They were 0.91 and 0.93 eV off (root mean square). Half of the valence offsets were within 0.38 eV, but 19 missed by over 1 eV, and the worst by 3.9 eV. Sorted afterwards, those with a face that is said to be made neutral by a partly filled plane, or with a warning of a field, did no better than predicting no change, and those with a gap of over 6 eV were about 1.2 eV off. The work and the dipole are unchecked. About a fifth of the library was added after this comparison: most of its magnets, ordered alloys and semimetals, every crystal of over 24 atoms, and those with Pr, Nd or a noble gas.", "properties": {"valence offset": {"bar": "missed, with a mean error in a change of 0.92 eV, against a bar of 0.35 and 1.76 for predicting no change", "least_change_taken_as_resolved": "0.95 eV"}, "conduction offset": {"bar": "missed, with a mean error in a change of 0.70 eV, against a bar of 0.35 and 1.42 for predicting no change", "least_change_taken_as_resolved": "0.95 eV"}}}, "warnings": ["Under this face, AlGaAs₂'s ordered cell has planes with unlike shares of Ga and Al, where a random alloy's are alike. So its bare levels and the values belong to this ordering and ending, and needn't be the alloy's.", "AlGaAs₂ is a small ordered cell, which stands for a crystal whose mixed atoms are usually disordered. Its gap and band edges may differ from a random one's by a few tenths of an eV.", "Nothing tests how far the two crystals would react in time, or whether this interface could be grown. Other faces, endings or oxygen contents can give very different values."], "caution": "Some of these results are doubtful; see the notes after them.", "substrate": {"formula": "AlGaAs2", "space_group": "P-4m2", "lattice_lengths_A": [3.996, 3.996, 5.672], "face": "(001)", "cells_in_the_ending": 2, "outer_planes_before_relaxing": "Ga, As₂ at 1.4 Å, Al₂ at 2.8 Å", "on_the_relaxed_bare_face": "each element's outermost atom lies at a depth of 0.0 Å for Ga, 0.1 Å for As and 1.6 Å for Al", "hse06_gap_eV": 1.75, "r2scan_rvv10_gap_without_spin_orbit_coupling_eV": 1.46, "spin_orbit_coupling_included": true, "bare_ionisation_energy_eV": 5.2, "bare_electron_affinity_eV": 3.45}, "film": {"formula": "Cs2TeBr6", "space_group": "Fm-3m", "lattice_lengths_A": [10.878, 10.878, 10.878], "face": "(100)", "cells_in_the_ending": 1, "outer_planes_before_relaxing": "CsBr, TeBr₄ at 2.7 Å (the cut goes through a plane of Cs₂Br₂, and leaves it partly filled, with CsBr)", "on_the_relaxed_bare_face": "each element's outermost atom lies at a depth of 0.0 Å for Br, 0.5 Å for Cs and 2.7 Å for Te", "note": "The lattice lengths are the unstrained crystal's, and the bare levels the strained film's.", "hse06_gap_eV": 2.44, "r2scan_rvv10_gap_without_spin_orbit_coupling_eV": 2.11, "spin_orbit_coupling_included": true, "bare_ionisation_energy_eV": 5.55, "bare_electron_affinity_eV": 3.12}, "fit": "1 cell of Cs₂TeBr₆(100) on 4 of AlGaAs₂(001), with [011] along [010], in 63.9 Å² and 100 atoms; the film is strained by +3.9% and +3.9% in the plane and −3.8% along its normal", "values": {"valence_offset_eV": -1.81, "conduction_offset_eV": -1.12, "work_of_separation_J_per_m2": 0.25, "shortest_distance_across_A": 2.63, "interface_dipole_eV": -1.46, "alignment": "staggered (type II), with the lower conduction edge in Cs₂TeBr₆ and the higher valence edge in AlGaAs₂"}, "standard_errors": {}, "definitions": {"valence_offset_eV": "The film's valence edge less the substrate's.", "conduction_offset_eV": "The film's conduction edge less the substrate's.", "work_of_separation_J_per_m2": "The energy to part the interface into two relaxed slabs, with the film still strained.", "shortest_distance_across_A": "The shortest distance between an atom of the substrate and one of the film.", "interface_dipole_eV": "How far joining raises the film's levels against the substrate's, from where a common vacuum level puts them."}, "search": ["the learned potential PET-MAD, with D3's dispersion, relaxed 32 placings, and has a work of separation of 0.26 J/m² for this one", "AlGaAs₂(001) is made neutral by a partly filled outer plane, and ends, before relaxing and in 2 cells of its face, in Ga, As₂ at 1.4 Å, Al₂ at 2.8 Å", "Cs₂TeBr₆ ends, before relaxing and in one cell of its face, in CsBr, TeBr₄ at 2.7 Å (the cut goes through a plane of Cs₂Br₂, and leaves it partly filled, with CsBr)", "AlGaAs₂'s indices are on its ordered cell's axes, and its (001) is the (100) face of its parent zincblende"], "other_endings": [], "bonding": "shortest distance across 2.63 Å (Br–Ga, the film's atom first); contacts within 1.17 times their covalent radii and 0.7 Å of both atoms' shortest: Br–Ga 1.6 per nm² at 2.63 Å, Cs–As 3.1 per nm² at 3.77 Å, Cs–Ga 1.6 per nm² at 4.00 Å", "structure": {"cell_A": [[0.0, 7.992, 0.0], [-7.992, 0.0, 0.0], [0.0, 0.0, 57.6]], "symbols": "Ga As As Al Al As As Ga Ga As As Al Al As As Ga Ga As As Al Al As As Ga Ga As As Al Al As As Ga Ga As As Al Al As As Ga Ga As As Al Al As As Ga Ga As As Al Al As As Ga Ga As As Al Al As As Ga Cs Br Te Br Br Br Br Br Cs Cs Br Te Br Br Br Br Br Cs Cs Br Te Br Br Br Br Br Cs Cs Br Te Br Br Br Br Br Cs", "substrate_atoms": 64, "positions_from_the_learned_potential_A": [[-0.0, 7.99, 6.79], [-7.99, 5.71, 6.84], [-0.0, 2.28, 6.84], [-2.0, 5.99, 8.33], [-2.0, 1.99, 8.33], [-5.99, 3.99, 9.77], [-2.0, 3.99, 9.77], [0.0, 0.0, 11.18], [0.0, 4.0, 11.18], [0.0, 5.99, 12.6], [0.0, 2.0, 12.6], [-2.0, 5.99, 14.02], [-2.0, 2.0, 14.02], [-5.99, 4.0, 15.43], [-2.0, 4.0, 15.43], [0.0, 0.0, 16.85], [0.0, 4.0, 16.85], [0.0, 5.99, 18.28], [0.0, 2.0, 18.28], [-2.0, 5.99, 19.69], [-2.0, 2.0, 19.69], [-5.99, 4.0, 21.11], [-2.0, 4.0, 21.11], [-0.0, 7.99, 22.55], [-7.99, 4.0, 22.53], [-0.0, 5.99, 23.96], [-7.99, 2.0, 23.95], [-2.03, 6.02, 25.37], [-2.01, 1.98, 25.39], [-5.72, 4.01, 26.86], [-2.29, 4.01, 26.86], [-0.01, 4.06, 26.78], [-4.0, 4.0, 6.79], [-4.0, 1.71, 6.84], [-4.0, 6.28, 6.84], [-6.0, 2.0, 8.33], [-5.99, 5.99, 8.33], [-1.99, 7.99, 9.77], [-6.0, 7.99, 9.77], [-4.0, 4.0, 11.18], [-4.0, 0.0, 11.18], [-4.0, 2.0, 12.6], [-4.0, 5.99, 12.6], [-5.99, 2.0, 14.02], [-5.99, 5.99, 14.02], [-2.0, 0.0, 15.43], [-5.99, 0.0, 15.43], [-4.0, 4.0, 16.85], [-4.0, 0.0, 16.85], [-4.0, 2.0, 18.28], [-4.0, 5.99, 18.28], [-5.99, 2.0, 19.69], [-5.99, 5.99, 19.69], [-2.0, 0.0, 21.11], [-5.99, 0.0, 21.11], [-4.0, 4.0, 22.54], [-4.0, 0.01, 22.53], [-3.99, 2.0, 23.94], [-4.0, 6.01, 23.92], [-5.98, 1.97, 25.39], [-5.97, 6.02, 25.38], [-1.75, 7.97, 26.85], [-6.25, 7.97, 26.85], [-4.0, 0.24, 27.43], [-4.02, 5.35, 50.3], [-0.03, 5.35, 50.81], [-0.02, 5.34, 48.07], [-1.96, 7.25, 48.01], [-6.07, 3.43, 48.03], [-6.07, 7.26, 48.02], [-1.96, 3.43, 48.03], [-0.02, 5.33, 45.37], [-0.02, 1.34, 45.45], [-4.01, 5.34, 45.35], [-4.02, 1.35, 45.48], [-4.02, 1.35, 42.78], [-5.95, 3.28, 42.78], [-2.08, 7.41, 42.78], [-2.08, 3.28, 42.78], [-5.95, 7.41, 42.78], [-4.02, 1.35, 40.07], [-4.02, 5.35, 40.16], [-0.02, 1.35, 40.16], [-0.02, 5.35, 40.25], [-0.02, 5.35, 37.54], [-1.95, 7.28, 37.54], [-6.08, 3.41, 37.54], [-6.08, 7.28, 37.54], [-1.95, 3.41, 37.54], [-0.02, 5.37, 34.82], [-0.0, 1.32, 35.0], [-4.01, 5.35, 34.92], [-4.01, 1.27, 34.98], [-4.01, 1.35, 32.38], [-5.94, 3.26, 32.45], [-2.09, 7.44, 32.3], [-2.08, 3.25, 32.45], [-5.94, 7.45, 32.3], [-4.0, 1.7, 29.44], [-0.01, 1.45, 29.91]], "relaxed_positions_A": [[-0.0, 7.99, 6.79], [-7.99, 5.71, 6.84], [-0.0, 2.28, 6.84], [-2.0, 5.99, 8.33], [-2.0, 1.99, 8.33], [-5.99, 3.99, 9.77], [-2.0, 3.99, 9.77], [0.0, 0.0, 11.18], [0.0, 4.0, 11.18], [0.0, 5.99, 12.6], [0.0, 2.0, 12.6], [-2.0, 5.99, 14.02], [-2.0, 2.0, 14.02], [-5.99, 4.0, 15.43], [-2.0, 4.0, 15.43], [0.0, 0.0, 16.85], [0.0, 4.0, 16.85], [0.0, 5.99, 18.28], [0.0, 2.0, 18.28], [-2.0, 5.99, 19.69], [-2.0, 2.0, 19.69], [-5.99, 4.0, 21.11], [-2.0, 4.0, 21.11], [-0.0, 7.99, 22.54], [-7.99, 3.99, 22.53], [-0.0, 5.98, 23.95], [-7.99, 2.0, 23.97], [-2.02, 6.01, 25.38], [-2.01, 1.98, 25.4], [-5.7, 4.01, 26.9], [-2.29, 4.01, 26.9], [0.0, 4.07, 26.86], [-4.0, 4.0, 6.79], [-4.0, 1.71, 6.84], [-4.0, 6.28, 6.84], [-6.0, 2.0, 8.33], [-5.99, 5.99, 8.33], [-1.99, 7.99, 9.77], [-6.0, 7.99, 9.77], [-4.0, 4.0, 11.18], [-4.0, 0.0, 11.18], [-4.0, 2.0, 12.6], [-4.0, 5.99, 12.6], [-5.99, 2.0, 14.02], [-5.99, 5.99, 14.02], [-2.0, 0.0, 15.43], [-5.99, 0.0, 15.43], [-4.0, 4.0, 16.85], [-4.0, 0.0, 16.85], [-4.0, 2.0, 18.28], [-4.0, 5.99, 18.28], [-5.99, 2.0, 19.69], [-5.99, 5.99, 19.69], [-2.0, 0.0, 21.11], [-5.99, 0.0, 21.11], [-4.0, 3.99, 22.53], [-4.0, 0.01, 22.52], [-4.0, 1.99, 23.95], [-4.0, 6.0, 23.93], [-5.98, 1.98, 25.4], [-5.97, 6.01, 25.37], [-1.72, 7.97, 26.88], [-6.27, 7.97, 26.88], [-4.0, 0.14, 27.4], [-4.01, 5.36, 50.26], [-0.02, 5.36, 50.77], [-0.01, 5.35, 48.03], [-1.95, 7.27, 47.97], [-6.06, 3.44, 47.98], [-6.06, 7.27, 47.98], [-1.95, 3.44, 47.99], [-0.01, 5.35, 45.33], [-0.01, 1.35, 45.41], [-4.0, 5.35, 45.31], [-4.01, 1.36, 45.44], [-4.01, 1.36, 42.74], [-5.94, 3.29, 42.73], [-2.07, 7.42, 42.74], [-2.07, 3.29, 42.74], [-5.94, 7.42, 42.74], [-4.01, 1.36, 40.03], [-4.01, 5.36, 40.12], [-0.01, 1.36, 40.12], [-0.01, 5.36, 40.21], [-0.01, 5.36, 37.5], [-1.94, 7.29, 37.5], [-6.07, 3.43, 37.5], [-6.07, 7.29, 37.5], [-1.94, 3.43, 37.5], [-0.01, 5.38, 34.81], [-0.01, 1.33, 34.91], [-4.01, 5.38, 34.84], [-4.01, 1.29, 34.97], [-4.0, 1.38, 32.33], [-5.94, 3.29, 32.43], [-2.08, 7.45, 32.26], [-2.06, 3.29, 32.43], [-5.93, 7.45, 32.26], [-4.0, 1.72, 29.5], [-0.01, 1.46, 29.89]], "largest_force_eV_per_A": 0.016}, "notes_on_the_results": {"known_limit": "Our DFT code often warns that a k-mesh, which is shifted off Γ, lacks the crystal's symmetry. For 107 bulk crystals with that warning, the HSE06 gaps were within 0.1 eV of VASP's. Its effect on the slabs is untested. ", "warnings": ["AlGaAs₂'s bare levels, and so the dipole, are those of its partly filled plane, and may be far from a real surface's. So may the line-up, where the crystals hardly bond.", "Cs₂TeBr₆'s bare levels, and so the dipole, are those of its partly filled plane, and may be far from a real surface's. So may the line-up, where the crystals hardly bond.", "The joined cell has rearranged, moving an atom of Ga in AlGaAs₂ by 1.3 Å, and another search could end elsewhere.", "Alone, the slab of AlGaAs₂ has rearranged, moving an atom of Ga by 1.2 Å, much as in the joined cell. Its bare levels are that slab's, and the work is measured against it."]}, "run_times": ["structure search with the learned potential PET-MAD and D3 (100 atoms): 271 s on 16 vCPUs (AMD EPYC).", "r²SCAN+rVV10 potentials and edges of a bulk crystal in our DFT code, 2 runs (4 to 9 atoms): 5 to 7 s each on 16 vCPUs (AMD EPYC, Intel Xeon).", "HSE06 band edges of a bulk crystal in our DFT code, 2 runs (4 to 9 atoms): 9 to 14 s each on 16 vCPUs (AMD EPYC).", "r²SCAN+rVV10 relaxation of a slab in our DFT code, 3 runs (36 to 100 atoms): 26 to 473 s each on 16 vCPUs (Intel Xeon).", "r²SCAN+rVV10 single point of a slab in our DFT code, 3 runs (36 to 100 atoms): 71 to 188 s each on 16 vCPUs (Intel Xeon)."]}